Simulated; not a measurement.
{"title": "Ordered monolayers of R–PO(OH)₂ (R = octadecyl) on bare Ru(0001)", "method": "Plane-wave PAW DFT in VASP 6.6.1, at 0 K with no vibrations. rev-vdW-DF2 relaxed the structures, and r²SCAN+rVV10, optB88-vdW and BEEF-vdW are single points on those. The three vdW-DFs use VASP's recommended PAW datasets at 500 eV, and r²SCAN+rVV10 harder ones at 600 eV. The single points have real-space projectors, a dipole correction and on a metal a finer mesh of k-points than the relaxations. Smearing is Gaussian, of 0.15 eV on a metal and otherwise 0.03, and energies are extrapolated to none. At each density, rigid molecules with extended chains were packed from random starts, the learned potential PET-MAD-S with D3 relaxed and varied the best of those, and DFT relaxed the lowest few. The free molecule is the lowest of up to four conformers, with its chain extended.", "known_errors": "This kind of calculation missed our marks against measured monolayers, each of which was compared at its measured density, or else at the one with the lowest energy per molecule. For 33 layers the change of work function was off by 0.5 to 0.6 eV (69 to 87%, by the functional), mostly too negative, which is about as poor as guessing one value. Only 8 of those were measured from a clean face, and there rev-vdW-DF2 was off by 0.4 eV (56%). The tilts of 22 were off by 23° (109%), mostly too large. The thicknesses of 13 were off by 18%, and the densities of 18 by 19%, both mostly too small. The energies are unchecked. A second, harder search of 55 random layers found a packing over 0.1 eV lower for 3 of them, by up to 0.3 eV (16%). It moved their changes of work function, which depend strongly on the packing, by about 0.14 eV (12%) on average, and by up to 1.6 eV. Finer k-points moved 16 layers' energies by at most 0.02 eV (0.3% on average). The layer is a perfect crystal with at most three molecules in its cell, on a flat face. So small a cell can space the heads unevenly, which overstates a layer's crowding. A real layer has disordered chains, domains and pinholes, and may rebuild the face, as thiolates do on Cu, Ag and Au by binding adatoms. The search started from the stated form of the head, with acidic protons free to move, so another form may be lower. No barrier to forming the layer, or to its falling apart, was calculated. The energies leave out the entropy that a gas loses on binding, and any solvent, so they don't by themselves say which density forms. ", "face": {"name": "bare Ru(0001)", "made": "The slab was cut from the bulk crystal, with 4 atomic layers. The lowest 2 are held at the bulk's places. It keeps the lattice constants of r²SCAN+rVV10, and was relaxed again in each layer's own cell."}, "molecule": {"formula": "C₁₈H₃₉O₃P", "smiles": "OP(=O)(O)CCCCCCCCCCCCCCCCCC", "R": "octadecyl"}, "equation": "R–PO(OH)₂ → RPO₃* + H₂", "notation": "* marks what is on the face, and a negative energy is downhill from the clean face and the gas. A tilt is from the face's normal, and the thickness runs from the clean face's highest atom to each molecule's highest, both other than H, and is averaged over the cell's molecules. The change of work function is that of the vacuum level over the face, against that under the slab.", "layers": [{"molecules_per_nm²": 4.54, "area_per_molecule_Å²": 22.0, "molecules_in_the_cell": 2, "k_points": "5×9", "energy_of_the_equation_per_molecule_eV": {"rev-vdW-DF2": -3.42, "r²SCAN+rVV10": -3.69, "optB88-vdW": -4.13, "BEEF-vdW": -2.36}, "energy_per_area_in_rev-vdW-DF2_eV_per_nm²": -15.5, "change_of_work_function_eV": {"rev-vdW-DF2": -1.23, "r²SCAN+rVV10": -1.08, "optB88-vdW": -1.15, "BEEF-vdW": -0.97}, "work_function_of_the_clean_slab_eV": {"rev-vdW-DF2": 5.34, "r²SCAN+rVV10": 5.16, "optB88-vdW": 5.31, "BEEF-vdW": 5.23}, "tilt_of_each_tail_degrees": [39, 41], "thickness_Å": 20.5, "gauche_bonds_within_the_cell's_tails": 0, "each_molecule's_bonds_to_the_face_Å": ["O–Ru 2.03, O–Ru 2.05, O–Ru 2.05", "O–Ru 2.01, O–Ru 2.04, O–Ru 2.04"], "packings_relaxed_with_the_potential": 80, "DFT's_other_packings_above_it_eV_per_molecule": [0.1, 0.18]}, {"molecules_per_nm²": 3.97, "area_per_molecule_Å²": 25.2, "molecules_in_the_cell": 1, "k_points": "8×9", "energy_of_the_equation_per_molecule_eV": {"rev-vdW-DF2": -3.39, "r²SCAN+rVV10": -3.64, "optB88-vdW": -4.1, "BEEF-vdW": -2.6}, "energy_per_area_in_rev-vdW-DF2_eV_per_nm²": -13.5, "change_of_work_function_eV": {"rev-vdW-DF2": -1.15, "r²SCAN+rVV10": -1.03, "optB88-vdW": -1.08, "BEEF-vdW": -0.9}, "work_function_of_the_clean_slab_eV": {"rev-vdW-DF2": 5.37, "r²SCAN+rVV10": 5.17, "optB88-vdW": 5.32, "BEEF-vdW": 5.23}, "tilt_of_each_tail_degrees": [47], "thickness_Å": 19.0, "gauche_bonds_within_the_cell's_tails": 0, "each_molecule's_bonds_to_the_face_Å": ["O–Ru 2.03, O–Ru 2.05, O–Ru 2.06"], "packings_relaxed_with_the_potential": 80, "DFT's_other_packings_above_it_eV_per_molecule": [0.0, 0.01]}, {"molecules_per_nm²": 3.17, "area_per_molecule_Å²": 31.5, "molecules_in_the_cell": 1, "k_points": "6×9", "energy_of_the_equation_per_molecule_eV": {"rev-vdW-DF2": -3.25, "r²SCAN+rVV10": -3.5, "optB88-vdW": -3.94, "BEEF-vdW": -2.47}, "energy_per_area_in_rev-vdW-DF2_eV_per_nm²": -10.3, "change_of_work_function_eV": {"rev-vdW-DF2": -1.04, "r²SCAN+rVV10": -0.96, "optB88-vdW": -0.98, "BEEF-vdW": -0.81}, "work_function_of_the_clean_slab_eV": {"rev-vdW-DF2": 5.38, "r²SCAN+rVV10": 5.16, "optB88-vdW": 5.32, "BEEF-vdW": 5.23}, "tilt_of_each_tail_degrees": [57], "thickness_Å": 16.0, "gauche_bonds_within_the_cell's_tails": 0, "each_molecule's_bonds_to_the_face_Å": ["O–Ru 2.04, O–Ru 2.06, O–Ru 2.07"], "packings_relaxed_with_the_potential": 80, "DFT's_other_packings_above_it_eV_per_molecule": [0.03, 0.06]}], "between_the_densities": {"molecules_per_nm²_with_the_lowest_energy_per_molecule": {"rev-vdW-DF2": 4.54, "r²SCAN+rVV10": 4.54, "optB88-vdW": 4.54, "BEEF-vdW": 3.97}, "one_density_is_within_0.05_eV_of_the_lowest_in_every_method": false, "energy_of_each_added_molecule_eV": {"from 3.17 to 3.97 per nm²": {"rev-vdW-DF2": -4.0, "r²SCAN+rVV10": -4.2, "optB88-vdW": -4.7, "BEEF-vdW": -3.1}, "from 3.97 to 4.54 per nm²": {"rev-vdW-DF2": -3.6, "r²SCAN+rVV10": -4.0, "optB88-vdW": -4.3, "BEEF-vdW": -0.7}}, "note": "An added molecule's energy is a small difference between two layers, which magnifies their errors several times."}, "structure_of_one_layer": {"molecules_per_nm²": 4.54, "cell_Å": [[-9.44, 2.336, 0.0], [0.0, -4.671, 0.0], [0.0, 0.0, 54.0]], "atoms_Å": ["Ru -6.74 -0.78 1.00 held", "Ru -5.39 -1.56 3.13 held", "Ru -6.74 -0.78 5.26", "Ru -5.40 -1.56 7.34", "Ru -8.09 1.56 1.00 held", "Ru -6.74 0.78 3.13 held", "Ru -8.09 1.55 5.27", "Ru -6.74 0.77 7.31", "Ru -4.05 -0.78 1.00 held", "Ru -2.70 -1.56 3.13 held", "Ru -4.04 -0.78 5.28", "Ru -2.70 -1.57 7.35", "Ru -5.39 -3.11 1.00 held", "Ru -4.05 0.78 3.13 held", "Ru -5.39 -3.11 5.28", "Ru -4.05 0.77 7.33", "Ru -1.35 -0.78 1.00 held", "Ru 0.00 -1.56 3.13 held", "Ru -1.35 -0.78 5.27", "Ru 0.01 -1.57 7.30", "Ru -2.70 -3.11 1.00 held", "Ru -1.35 -3.89 3.13 held", "Ru -2.70 -3.12 5.28", "Ru -1.34 -3.90 7.33", "Ru 0.00 -3.11 1.00 held", "Ru -8.09 -1.56 3.13 held", "Ru -0.00 -3.12 5.26", "Ru -8.07 -1.56 7.31", "O -5.38 -1.63 9.38", "P -4.10 -2.36 9.88", "O -2.81 -1.64 9.40", "O -4.14 -3.83 9.36", "C -4.13 -2.43 11.69", "C -2.96 -3.21 12.31", "C -3.13 -3.46 13.82", "C -2.02 -4.31 14.44", "C -2.20 -4.65 15.92", "C -1.09 -5.55 16.47", "C -1.25 -5.96 17.94", "C -0.14 -6.88 18.44", "C -0.28 -7.31 19.90", "C 0.84 -8.23 20.39", "C 0.70 -8.65 21.85", "C 1.82 -9.58 22.34", "C 1.68 -9.99 23.80", "C 2.80 -10.91 24.29", "C 2.65 -11.32 25.76", "C 3.78 -12.22 26.27", "C 3.61 -12.62 27.74", "C 4.76 -13.49 28.25", "H -5.09 -2.92 11.94", "H -4.18 -1.40 12.07", "H -2.86 -4.18 11.79", "H -2.01 -2.68 12.12", "H -3.21 -2.49 14.35", "H -4.10 -3.97 13.99", "H -1.04 -3.80 14.30", "H -1.94 -5.26 13.87", "H -2.26 -3.72 16.52", "H -3.18 -5.15 16.06", "H -0.11 -5.05 16.34", "H -1.03 -6.47 15.85", "H -2.23 -6.46 18.08", "H -1.29 -5.05 18.57", "H -0.10 -7.79 17.80", "H 0.84 -6.38 18.30", "H -1.26 -7.81 20.05", "H -0.32 -6.40 20.55", "H 1.82 -7.73 20.24", "H 0.87 -9.14 19.75", "H -0.27 -9.16 22.00", "H 0.67 -7.75 22.49", "H 2.80 -9.07 22.19", "H 1.86 -10.48 21.70", "H 0.71 -10.50 23.95", "H 1.64 -9.09 24.44", "H 3.78 -10.41 24.15", "H 2.84 -11.82 23.66", "H 2.60 -10.41 26.39", "H 1.68 -11.84 25.90", "H 4.75 -11.70 26.14", "H 3.84 -13.13 25.64", "H 3.53 -11.71 28.36", "H 2.66 -13.16 27.86", "H 4.59 -13.81 29.29", "H 4.88 -14.40 27.64", "H 5.72 -12.95 28.22", "O -8.09 -1.63 9.34", "P -9.38 -2.36 9.82", "O -9.34 -3.83 9.31", "O -10.66 -1.63 9.37", "C -9.33 -2.51 11.60", "C -8.13 -3.36 12.03", "C -8.26 -3.82 13.47", "C -7.13 -4.75 13.91", "C -7.29 -5.23 15.34", "C -6.18 -6.16 15.80", "C -6.34 -6.60 17.25", "C -5.24 -7.53 17.72", "C -5.39 -7.95 19.18", "C -4.28 -8.88 19.66", "C -4.43 -9.29 21.12", "C -3.32 -10.21 21.60", "C -3.47 -10.62 23.07", "C -2.35 -11.54 23.55", "C -2.50 -11.95 25.02", "C -1.38 -12.85 25.52", "C -1.54 -13.27 26.98", "C -0.40 -14.16 27.46", "H -10.27 -3.00 11.88", "H -9.32 -1.51 12.06", "H -8.04 -4.24 11.37", "H -7.20 -2.78 11.89", "H -8.30 -2.95 14.15", "H -9.23 -4.34 13.60", "H -6.16 -4.24 13.79", "H -7.09 -5.63 13.22", "H -7.33 -4.35 16.02", "H -8.27 -5.73 15.46", "H -5.20 -5.66 15.67", "H -6.15 -7.05 15.14", "H -7.32 -7.10 17.37", "H -6.38 -5.71 17.90", "H -5.20 -8.43 17.08", "H -4.26 -7.03 17.59", "H -6.37 -8.45 19.31", "H -5.43 -7.05 19.82", "H -3.30 -8.37 19.52", "H -4.25 -9.78 19.02", "H -5.41 -9.79 21.26", "H -4.47 -8.39 21.76", "H -2.34 -9.71 21.46", "H -3.28 -11.12 20.97", "H -4.44 -11.12 23.21", "H -3.51 -9.71 23.70", "H -1.37 -11.03 23.41", "H -2.31 -12.44 22.92", "H -2.55 -11.04 25.65", "H -3.48 -12.46 25.15", "H -0.41 -12.34 25.38", "H -1.33 -13.76 24.88", "H -1.61 -12.37 27.61", "H -2.50 -13.80 27.10", "H -0.54 -14.48 28.51", "H -0.31 -15.07 26.84", "H 0.57 -13.63 27.40"]}, "run_times": ["rev-vdW-DF2 relaxation of a molecule in VASP, with the learned potential PET-MAD-S choosing the steps, 3 runs (61 atoms): 573 to 789 s each on 32 vCPUs (AMD EPYC).", "single points of a molecule in VASP, in rev-vdW-DF2, optB88-vdW, BEEF-vdW (61 atoms): 480 s on 32 vCPUs (AMD EPYC).", "single points of a molecule in VASP, in r²SCAN+rVV10 (61 atoms): 666 s on 32 vCPUs (Intel Xeon).", "rev-vdW-DF2 relaxation of a molecule in VASP, with the learned potential PET-MAD-S choosing the steps (2 atoms): 160 s on 8 vCPUs (AMD EPYC).", "single points of a molecule in VASP, in rev-vdW-DF2, optB88-vdW, BEEF-vdW (2 atoms): 206 s on 8 vCPUs (AMD EPYC).", "single points of a molecule in VASP, in r²SCAN+rVV10 (2 atoms): 183 s on 8 vCPUs (AMD EPYC).", "search over packings with the learned potential PET-MAD-S and D3 (146 atoms): 846 s on 32 vCPUs (Intel Xeon).", "rev-vdW-DF2 relaxation in VASP, with the learned potential PET-MAD-S choosing the steps, 14 runs (75 to 146 atoms): 3,100 to 37,146 s each on 32 vCPUs (AMD EPYC).", "rev-vdW-DF2 relaxation in VASP, with the learned potential PET-MAD-S choosing the steps, 8 runs (16 to 28 atoms): 919 to 7,475 s each on 16 vCPUs (AMD EPYC, Intel Xeon).", "single points in VASP, in rev-vdW-DF2, optB88-vdW, BEEF-vdW, 4 runs (75 to 146 atoms): 3,118 to 9,746 s each on 32 vCPUs (AMD EPYC).", "single points in VASP, in r²SCAN+rVV10, 6 runs (16 to 146 atoms): 3,459 to 10,030 s each on 32 vCPUs (AMD EPYC).", "single points in VASP, in rev-vdW-DF2, with spin, 3 runs (75 to 146 atoms): 936 to 2,823 s each on 32 vCPUs (AMD EPYC).", "single points in VASP, in rev-vdW-DF2, optB88-vdW, BEEF-vdW, 4 runs (16 to 28 atoms): 3,317 to 6,641 s each on 16 vCPUs (AMD EPYC, Intel Xeon).", "search over packings with the learned potential PET-MAD-S and D3, 2 runs (75 to 79 atoms): 408 to 540 s each on 16 vCPUs (AMD EPYC)."]}